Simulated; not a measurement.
{"material": "Fm-3m MnO(100) on P-4m2 InGaSb₂(001) [zincblende (100)]", "family": "junctions of semiconductors and insulators", "design": {"substrate": "InGaSb2", "film": "MnO", "fit": 1}, "method": "One abrupt interface between two stoichiometric slabs in vacuum, at 0 K, with the film strained to the substrate. Indices are on the axes of each space group's standard setting. Each crystal was relaxed beforehand in r²SCAN+rVV10 in VASP. The learned potential PET-MAD ranked its faces and endings, and with D3 chose the arrangement, and but for magnetic metals and some other magnets set the film's thinning and inner displacements and each slab's far face, which DFT holds as they are. r²SCAN+rVV10 in our DFT code (PAW, 480 eV, dipole correction) relaxed up to 6 Å on each side of the interface, and the same atoms of each slab alone, for up to three pairs of endings. The values are those of the pair with the highest work of separation less the cost of its two cuts, which is the potential's less what the bare slabs gain in DFT. Band edges are those of the unstrained bulk crystals in HSE06, plus any spin–orbit shift from r²SCAN in VASP, lined up by the atoms' potentials in each slab's middle, and followed to the interface along any field there.", "check_against_measurements": {"summary": "The valence offsets were compared with published measurements on 103 pairs, whatever face was measured, and the conduction offsets on 40, many of them derived from measured gaps. They were 0.91 and 0.93 eV off (root mean square). Half of the valence offsets were within 0.38 eV, but 19 missed by over 1 eV, and the worst by 3.9 eV. Sorted afterwards, those with a face that is said to be made neutral by a partly filled plane, or with a warning of a field, did no better than predicting no change, and those with a gap of over 6 eV were about 1.2 eV off. The work and the dipole are unchecked. About a fifth of the library was added after this comparison: most of its magnets, ordered alloys and semimetals, every crystal of over 24 atoms, and those with Pr, Nd or a noble gas.", "properties": {"valence offset": {"bar": "missed, with a mean error in a change of 0.92 eV, against a bar of 0.35 and 1.76 for predicting no change", "least_change_taken_as_resolved": "0.95 eV"}, "conduction offset": {"bar": "missed, with a mean error in a change of 0.70 eV, against a bar of 0.35 and 1.42 for predicting no change", "least_change_taken_as_resolved": "0.95 eV"}}}, "warnings": ["HSE06 can miss a magnet's gap by over 1 eV. It makes those of iron(III)'s and chromium(III)'s oxides too wide, and those of manganese(II)'s compounds too narrow.", "Under this face, InGaSb₂'s ordered cell has planes with unlike shares of In and Ga, where a random alloy's are alike. So its bare levels and the values belong to this ordering and ending, and needn't be the alloy's.", "InGaSb₂ is a small ordered cell, which stands for a crystal whose mixed atoms are usually disordered. Its gap and band edges may differ from a random one's by a few tenths of an eV.", "Nothing tests how far the two crystals would react in time, or whether this interface could be grown. Other faces, endings or oxygen contents can give very different values."], "caution": "Some of these results are doubtful; see the notes after them.", "substrate": {"formula": "InGaSb2", "space_group": "P-4m2", "lattice_lengths_A": [4.445, 4.445, 6.388], "face": "(001)", "cells_in_the_ending": 2, "outer_planes_before_relaxing": "Ga, Sb₂ at 1.5 Å", "on_the_relaxed_bare_face": "each element's outermost atom lies at a depth of 0.0 Å for Sb, 0.0 Å for Ga and 1.8 Å for In", "hse06_gap_eV": 0.11, "r2scan_rvv10_gap_without_spin_orbit_coupling_eV": 0.06, "spin_orbit_coupling_included": true, "bare_ionisation_energy_eV": 4.36, "bare_electron_affinity_eV": 4.25}, "film": {"formula": "MnO", "space_group": "Fm-3m", "lattice_lengths_A": [4.399, 4.399, 4.399], "face": "(100)", "cells_in_the_ending": 1, "outer_planes_before_relaxing": "Mn₂O₂, Mn₂O₂ at 2.2 Å", "on_the_relaxed_bare_face": "each element's outermost atom lies at a depth of 0.0 Å for O and 0.0 Å for Mn", "space_group_note": "The group is that without the spins. The cell was relaxed in a magnetic order of lower symmetry.", "note": "The lattice lengths are the unstrained crystal's, and the bare levels the strained film's.", "hse06_gap_eV": 3.01, "r2scan_rvv10_gap_without_spin_orbit_coupling_eV": 1.68, "spin_orbit_coupling_included": false, "bare_ionisation_energy_eV": 5.02, "bare_electron_affinity_eV": 2.01}, "fit": "2 cells of MnO(100) on 2 of InGaSb₂(001), with [011] along [110], in 39.5 Å² and 104 atoms; the film is strained by +2.1% and +0.1% in the plane and −1.2% along its normal", "values": {"valence_offset_eV": -1.91, "conduction_offset_eV": 0.98, "work_of_separation_J_per_m2": 0.84, "shortest_distance_across_A": 1.98, "interface_dipole_eV": -1.25, "alignment": "straddling (type I), with the lower conduction edge in InGaSb₂ and the higher valence edge in InGaSb₂"}, "standard_errors": {"work_of_separation_J_per_m2": 0.01, "valence_offset_eV": 0.09, "conduction_offset_eV": 0.09, "interface_dipole_eV": 0.22, "shortest_distance_across_A": 0.14}, "definitions": {"valence_offset_eV": "The film's valence edge less the substrate's.", "conduction_offset_eV": "The film's conduction edge less the substrate's.", "work_of_separation_J_per_m2": "The energy to part the interface into two relaxed slabs, with the film still strained.", "shortest_distance_across_A": "The shortest distance between an atom of the substrate and one of the film.", "interface_dipole_eV": "How far joining raises the film's levels against the substrate's, from where a common vacuum level puts them.", "standard_errors": "Rough allowances for tied endings, a field in a slab, charge in r²SCAN's bands or a semimetal's gap on the k-mesh. They aren't statistical, and leave out the method's own error."}, "search": ["the learned potential PET-MAD, with D3's dispersion, relaxed 32 placings of 2 pairs of endings, and has a work of separation of 0.54 J/m² for this one", "InGaSb₂(001) is made neutral by a partly filled outer plane, and ends, before relaxing and in 2 cells of its face, in Ga, Sb₂ at 1.5 Å", "MnO ends, before relaxing and in one cell of its face, in Mn₂O₂, Mn₂O₂ at 2.2 Å", "InGaSb₂'s indices are on its ordered cell's axes, and its (001) is the (100) face of its parent zincblende", "the potential has no spin, and was given Mg in place of Mn", "in the search, magnetic MnO kept its bulk's structure throughout"], "other_endings": ["in the same DFT with InGaSb₂ ending in In, Sb₂ at 1.7 Å, which ranks 0.06 J/m² behind: valence offset −1.72 eV, conduction offset +1.17 eV, dipole −0.81 eV and work of separation 0.82 J/m², with a bare ionisation energy of 4.11 eV for InGaSb₂ and O–In nearest across (its joined cell's furthest atom, of In, moved 0.97 Å; less sure, for a rearranged bare slab)", "another pair of endings ties with the first, in this ranking or in the potential's alone, so its values could have come first"], "bonding": "shortest distance across 1.98 Å (O–Ga, the film's atom first); contacts within 1.17 times their covalent radii and 0.7 Å of both atoms' shortest: O–Ga 2.5 per nm² at 1.98 Å, Mn–Sb 5.1 per nm² at 2.89–2.90 Å", "magnetism": ["bulk MnO is antiferromagnetic, with 4.4 µB on Mn, which came lowest from 3 collinear starts in VASP's r²SCAN before it was relaxed, by 50 meV for each magnetic atom; longer and non-collinear orders weren't tried, and the real crystal's may differ", "in our DFT code's spheres, which differ from VASP's, its magnetic atoms nearest the interface have 4.1 µB on Mn, against 4.1 µB on Mn at the bare face; inside the slab they have 4.1 µB on Mn", "MnO's cells are counted as magnetic ones, and its slab's moments needn't cancel", "with spins started as in the bulk, the joined cell has 0.0 µB, and its parts 0.0"], "moments_of_the_structures_atoms_bohr_magnetons": [0.0, 0.0, 0.0, 0.0, 0.0, -0.0, 0.0, 0.0, 0.0, 0.0, -0.0, 0.0, 0.0, -0.0, 0.0, -0.0, 0.0, 0.0, 0.0, 0.0, -0.0, -0.0, 0.0, -0.0, 0.0, 0.0, -0.0, 0.0, -0.0, 0.01, -0.01, 0.0, 4.15, 0.04, -4.15, -0.04, 4.14, -0.01, -4.14, 0.01, 4.14, 0.0, -4.14, -0.0, 4.14, -0.0, -4.14, 0.0, 4.14, 0.0, -4.14, 0.0, 4.14, -0.0, -4.14, -0.0, 4.14, -0.0, -4.14, 0.0, 4.06, 0.01, -4.04, -0.0, 4.09, -0.03, -4.11, 0.03, 4.15, 0.04, -4.15, -0.04, 4.14, -0.01, -4.14, 0.01, 4.14, 0.0, -4.14, -0.0, 4.14, -0.0, -4.14, 0.0, 4.14, -0.0, -4.14, 0.0, 4.14, 0.0, -4.13, 0.0, 4.14, 0.01, -4.13, 0.0, 4.14, -0.01, -4.06, -0.02, 4.08, -0.03, -4.07, 0.02], "structure": {"cell_A": [[4.445, 4.445, 0.0], [-4.445, 4.445, 0.0], [0.0, 0.0, 57.6]], "symbols": "Ga Sb Sb In In Sb Sb Ga Ga Sb Sb In In Sb Sb Ga Ga Sb Sb In In Sb Sb Ga Ga Sb Sb In In Sb Sb Ga Mn O Mn O Mn O Mn O Mn O Mn O Mn O Mn O Mn O Mn O Mn O Mn O Mn O Mn O Mn O Mn O Mn O Mn O Mn O Mn O Mn O Mn O Mn O Mn O Mn O Mn O Mn O Mn O Mn O Mn O Mn O Mn O Mn O Mn O Mn O Mn O", "substrate_atoms": 32, "positions_from_the_learned_potential_A": [[2.22, 2.22, 7.29], [2.22, 4.73, 7.3], [-2.22, 4.17, 7.29], [0.0, 0.0, 9.08], [-0.0, 4.45, 9.08], [-0.0, 6.67, 10.81], [0.01, 2.23, 10.81], [2.22, 2.22, 12.28], [-2.22, 2.22, 12.28], [2.22, 4.44, 13.77], [-2.22, 4.44, 13.77], [0.0, 0.0, 15.48], [0.0, 4.44, 15.48], [0.0, 6.67, 17.18], [0.0, 2.22, 17.18], [2.22, 2.22, 18.67], [-2.22, 2.22, 18.67], [2.22, 4.44, 20.16], [-2.22, 4.44, 20.16], [0.0, 0.0, 21.86], [0.0, 4.44, 21.86], [0.0, 6.67, 23.57], [0.0, 2.22, 23.57], [2.22, 2.22, 25.06], [-2.22, 2.22, 25.06], [2.22, 4.45, 26.53], [-2.22, 4.44, 26.53], [-4.44, 4.44, 28.24], [0.0, 4.44, 28.25], [-0.28, 6.66, 29.97], [0.3, 2.22, 29.97], [-2.22, 2.22, 30.66], [1.87, 4.8, 50.31], [1.87, 2.58, 50.31], [-0.35, 7.02, 50.31], [-0.35, 4.8, 50.31], [1.92, 2.53, 48.14], [-0.3, 6.98, 48.14], [-0.3, 4.75, 48.14], [1.92, 4.75, 48.14], [-0.26, 6.93, 45.97], [-0.26, 4.71, 45.97], [1.96, 4.71, 45.97], [1.96, 2.49, 45.97], [-0.21, 4.66, 43.8], [2.01, 4.66, 43.8], [2.01, 2.44, 43.8], [-0.21, 6.89, 43.8], [2.06, 4.62, 41.62], [2.06, 2.4, 41.62], [-0.17, 6.84, 41.62], [-0.17, 4.62, 41.62], [2.1, 2.35, 39.45], [-0.12, 6.8, 39.45], [-0.12, 4.57, 39.45], [2.1, 4.57, 39.45], [-0.08, 6.75, 37.28], [-0.08, 4.53, 37.28], [2.15, 4.53, 37.28], [2.15, 2.31, 37.28], [-0.03, 4.48, 35.11], [2.19, 4.48, 35.11], [2.19, 2.26, 35.11], [-0.03, 6.7, 35.11], [2.24, 4.44, 32.93], [-2.21, 6.66, 32.93], [0.01, 6.66, 32.93], [0.01, 4.44, 32.93], [-0.35, 2.58, 50.31], [-0.35, 0.35, 50.31], [-2.57, 4.8, 50.31], [-2.57, 2.58, 50.31], [-0.3, 0.31, 48.14], [-2.52, 4.75, 48.14], [-2.52, 2.53, 48.14], [-0.3, 2.53, 48.14], [-2.48, 4.71, 45.97], [-2.48, 2.49, 45.97], [-0.26, 2.49, 45.97], [-0.26, 0.26, 45.97], [-2.43, 2.44, 43.8], [-0.21, 2.44, 43.8], [-0.21, 0.22, 43.8], [-2.43, 4.66, 43.8], [-0.17, 2.4, 41.62], [-0.17, 0.17, 41.62], [-2.39, 4.62, 41.62], [-2.39, 2.4, 41.62], [-0.12, 0.13, 39.45], [-2.34, 4.57, 39.45], [-2.34, 2.35, 39.45], [-0.12, 2.35, 39.45], [-2.3, 4.53, 37.28], [-2.3, 2.31, 37.28], [-0.08, 2.31, 37.28], [-0.08, 0.08, 37.28], [-2.25, 2.26, 35.11], [-0.03, 2.26, 35.11], [-0.03, 0.04, 35.11], [-2.25, 4.48, 35.11], [0.01, 2.21, 32.93], [-4.43, 4.44, 32.93], [-2.21, 4.44, 32.93], [-2.21, 2.21, 32.93]], "relaxed_positions_A": [[2.22, 2.22, 7.29], [2.22, 4.73, 7.3], [-2.22, 4.17, 7.29], [0.0, 0.0, 9.08], [0.0, 4.45, 9.08], [-0.0, 6.67, 10.81], [0.01, 2.23, 10.81], [2.22, 2.22, 12.28], [-2.22, 2.22, 12.28], [2.22, 4.44, 13.77], [-2.22, 4.44, 13.77], [0.0, 0.0, 15.48], [0.0, 4.44, 15.48], [0.0, 6.67, 17.18], [0.0, 2.22, 17.18], [2.22, 2.22, 18.67], [-2.22, 2.22, 18.67], [2.22, 4.44, 20.16], [-2.22, 4.44, 20.16], [0.0, 0.0, 21.86], [0.0, 4.44, 21.86], [0.0, 6.67, 23.57], [0.0, 2.22, 23.57], [2.22, 2.22, 25.06], [-2.22, 2.22, 25.06], [2.22, 4.45, 26.54], [-2.22, 4.44, 26.54], [-4.44, 4.44, 28.24], [0.0, 4.45, 28.24], [-0.26, 6.67, 29.99], [0.27, 2.22, 29.98], [-2.21, 2.22, 30.72], [1.87, 4.8, 50.31], [1.87, 2.58, 50.31], [-0.35, 7.02, 50.31], [-0.35, 4.8, 50.31], [1.92, 2.53, 48.14], [-0.3, 6.98, 48.14], [-0.3, 4.75, 48.14], [1.92, 4.75, 48.14], [-0.26, 6.93, 45.96], [-0.26, 4.71, 45.96], [1.97, 4.71, 45.96], [1.97, 2.49, 45.96], [-0.21, 4.66, 43.79], [2.01, 4.66, 43.79], [2.01, 2.44, 43.79], [-0.21, 6.88, 43.79], [2.06, 4.62, 41.62], [2.06, 2.39, 41.62], [-0.17, 6.84, 41.62], [-0.17, 4.62, 41.62], [2.1, 2.35, 39.45], [-0.12, 6.79, 39.45], [-0.12, 4.57, 39.45], [2.1, 4.57, 39.45], [-0.07, 6.75, 37.27], [-0.08, 4.53, 37.27], [2.15, 4.54, 37.27], [2.15, 2.3, 37.26], [-0.03, 4.47, 35.08], [2.19, 4.52, 35.09], [2.2, 2.26, 35.15], [0.01, 6.71, 35.1], [2.25, 4.36, 32.96], [-2.22, 6.66, 33.07], [-0.07, 6.65, 32.88], [0.0, 4.45, 32.99], [-0.35, 2.58, 50.31], [-0.35, 0.35, 50.31], [-2.57, 4.8, 50.31], [-2.57, 2.58, 50.31], [-0.3, 0.31, 48.14], [-2.52, 4.75, 48.14], [-2.52, 2.53, 48.14], [-0.3, 2.53, 48.14], [-2.48, 4.71, 45.96], [-2.48, 2.49, 45.96], [-0.26, 2.49, 45.96], [-0.26, 0.26, 45.96], [-2.43, 2.44, 43.79], [-0.21, 2.44, 43.79], [-0.21, 0.22, 43.79], [-2.43, 4.66, 43.79], [-0.17, 2.39, 41.62], [-0.17, 0.17, 41.62], [-2.39, 4.62, 41.62], [-2.39, 2.39, 41.62], [-0.12, 0.13, 39.45], [-2.34, 4.57, 39.45], [-2.34, 2.35, 39.45], [-0.12, 2.35, 39.45], [-2.3, 4.52, 37.27], [-2.3, 2.3, 37.29], [-0.08, 2.3, 37.27], [-0.08, 0.08, 37.28], [-2.25, 2.26, 35.11], [-0.07, 2.26, 35.11], [-0.03, 0.03, 35.09], [-2.25, 4.44, 35.09], [0.11, 2.19, 32.87], [-4.44, 4.45, 32.99], [-2.2, 4.5, 32.96], [-2.21, 2.21, 32.69]], "largest_force_eV_per_A": 0.065}, "notes_on_the_results": {"known_limit": "Our DFT code often warns that a k-mesh, which is shifted off Γ, lacks the crystal's symmetry. For 107 bulk crystals with that warning, the HSE06 gaps were within 0.1 eV of VASP's. Its effect on the slabs is untested. ", "warnings": ["InGaSb₂'s bare levels, and so the dipole, are those of its partly filled plane, and may be far from a real surface's. So may the line-up, where the crystals hardly bond.", "r²SCAN inverts InGaSb₂'s bands, at least with spin–orbit coupling, so its shifts are those of its p and s levels at Γ, which were told apart once beforehand. Its edges are less sure for that.", "Alone, the slab of InGaSb₂ has rearranged, moving an atom of Ga by 1.4 Å. Its bare levels are that slab's, and the work is measured against it."]}, "run_times": ["structure search with the learned potential PET-MAD and D3 (104 atoms): 244 s on 16 vCPUs (AMD EPYC).", "r²SCAN+rVV10 potentials and edges of a bulk crystal in our DFT code, 2 runs (4 atoms): 4 to 5 s each on 16 vCPUs (AMD EPYC).", "HSE06 band edges of a bulk crystal in our DFT code, 2 runs (4 atoms): 6 to 9 s each on 16 vCPUs (AMD EPYC).", "r²SCAN+rVV10 relaxation of a slab in our DFT code, 5 runs (32 to 104 atoms): 92 to 2,536 s each on 16 vCPUs (Intel Xeon).", "r²SCAN+rVV10 single point of a slab in our DFT code, 5 runs (32 to 104 atoms): 35 to 541 s each on 16 vCPUs (Intel Xeon)."]}